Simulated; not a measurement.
{"reaction": "Zn(C2H5)2 + AlH3 → ZnH(C2H5) + AlH2(C2H5)", "what": "Exchange of ligands in the gas: C2H5 on Zn changes places with H on the Al of AlH3.", "about": "One reaction of two uncharged molecules in the gas. The first is a precursor for atomic layer or chemical vapour deposition, a fragment of one or the product of its earlier exchanges, and the other a co-reactant, etchant, by-product or radical that it may meet. Such reactions run where doses overlap, and are only analogues of those on a surface. The reaction was listed by rule, so the same pair may react faster in another way, and its molecules may never have been made. Each is taken as a monomer, though some, such as BH3 and many of Al's, dimerise. Formulas show which atoms are joined, and no multiple bonds.", "method": {"program": "PySCF 2.15.1, in Gaussian basis sets with density fitting. Elements beyond Kr have scalar-relativistic core potentials, and lighter ones no relativity.", "search": "The learned potential OrbMol-v2 searched each molecule's shapes, conformers and spins. It sought the path from random guesses with the bonds half made, and by drawing the free molecules together, and followed each saddle down on both sides. Isomers of one complex are taken to interconvert freely.", "structures": "The lowest few forms of each molecule and the lowest path's saddles were relaxed in ωB97X-D3(BJ), in def2-TZVP with def2-SVP on C and H. So were that path's intermediates, and the reactants' complex and the deepest one where the potential binds them by over 34 kJ/mol, in one whole spin. That functional also gave the harmonic vibrations (by finite differences), the dipoles, the Mayer bond orders and the Hirshfeld charges, whose free atoms are spherical, spin-restricted Hartree–Fock ones.", "energies": "Single points on those structures in def2-TZVPD, with no counterpoise correction. ωB97M-V is the main method, and each molecule has the spin that is lowest in it. Open shells are unrestricted, and so is a singlet saddle, pair's complex or molecule with a partly filled d shell, where ωB97X-D3(BJ) finds that lower. Those states were tested for stability only in that functional, from which the others start. The d⁰ molecules of Cr, Ru and Os were tested too, unless a doubt says otherwise, but are taken as open shells only where all four functionals prefer that by 8 kJ/mol or more, since exact exchange favours it. Other singlet molecules are restricted and untested. r²SCAN has no exact exchange, and usually puts barriers too low. Spin–orbit coupling is left out, but for the levels of free O, OH and halogen atoms, which are from separate first-order PBE0 runs in our DFT code.", "CCSD(T)": "On restricted Hartree–Fock orbitals with a frozen core, in def2-TZVPP, plus MP2's change on going to def2-QZVPP. It isn't extrapolated to a complete basis. Transition metals' outer s and p shells, and the d shells of Ga to Br and In to I, are correlated in these valence bases with no counterpoise correction, which overbinds their saddles and complexes (by up to 26 kJ/mol, or 39%, in a few tests in MP2).", "thermal_terms": "Ideal gases at 1 bar, of rigid rotors with unscaled harmonic vibrations, each in one conformer. The entropy of modes under about 100 cm⁻¹ is damped by Grimme's formula. All the methods share these terms.", "rates": "Transition-state theory from the free reactants over each saddle, with Eckart's tunnelling. That is in series with their meeting, as hard spheres 5 Å across, and with the products' parting, by detailed balance with such a meeting (or for a single product, with its falling apart at kT/h). They're forward rates, in the limit of high pressure, with any complex in a steady state. An error of 10 kJ/mol changes one eightfold at 300 °C. The shared entropies' error can be tenfold too, and isn't in the spread."}, "known_errors": ["Against measurements on small molecules, ωB97M-V missed three of our five marks. Its reaction enthalpies are off by 7 kJ/mol on average (8%) in 27 cases with no transition metal, which passed, and by 20 (24%) in 14 with one, which missed. Its 16 rates of abstraction are off threefold on average, which passed. Its 12 other rates are off twentyfold, and their changes between like cases by 106%, which missed. The worst are its only two of transition metals: Ti(NMe2)4 with NH3 is ten million times too slow, for no known reason, and Fe(CO)4 with H2, which changes spin, 20,000 times too fast. Its 20 activation energies are off by 7 kJ/mol (42%), which missed. In that order CCSD(T), which lacks that Ti case, is off by 6%, 16%, elevenfold, eightfold and 21%. Four more cases have no calculated rate. Nearly all the rates are of silanes and germanes, and none is of Mo, W, Ru, Rh or Ir, nor of an exchange between centres, a silylation, an addition to an oxo or a transfer of O.", "In 47 random cases with a rate, most of them small, a separate search from other random starts gave one over ten times higher in 1 (2%), by 300,000 times, and over ten times lower in 2.", "DFT refines only the potential's lowest saddle for a stage, unless that fails. "], "molecules": {"Zn(C2H5)2": {"spin": "singlet", "reacting_bonds": ["Zn–C 1.96 Å, order 0.97"], "charges_e": ["Zn +0.48"], "dipole_D": 0.13, "symmetry_number": 2}, "AlH3": {"spin": "singlet", "reacting_bonds": ["Al–H 1.59 Å, order 0.95"], "charges_e": ["Al +0.49"], "dipole_D": 0.0, "symmetry_number": 6}, "ZnH(C2H5)": {"spin": "singlet", "reacting_bonds": ["Zn–H 1.54 Å, order 0.94"], "charges_e": ["Zn +0.41"], "dipole_D": 0.54, "symmetry_number": 1}, "AlH2(C2H5)": {"spin": "singlet", "reacting_bonds": ["Al–C 1.95 Å, order 1.03"], "charges_e": ["Al +0.51"], "dipole_D": 0.8, "symmetry_number": 1}}, "reaction_enthalpy_at_298_K_kJ_mol": {"ωB97M-V": -21.4, "PW6B95-D3(BJ)": -19.1, "PBE0-D3(BJ)": -19.9, "r²SCAN-D4": -20.3, "CCSD(T)": -8.7, "range": "12.7 kJ/mol, 71% of their mean size", "signs": "agree"}, "of_which_zero_point_kJ_mol": 1.5, "reaction_entropy_at_298_K_J_mol_K": 18.9, "ωB97M-V_reaction_free_energy_at_1_bar_kJ_mol": {"100 °C": -29.0, "200 °C": -31.6, "300 °C": -34.4, "400 °C": -37.3}, "paths": [{"whole_spin": "singlet", "tries": 80, "path": "The lowest found. A lower one may exist.", "stages": [{"no_barrier": "On the potential the free reactants can fall together into the products' complex with no barrier. ωB97X-D3(BJ) single points at 22 places on that approach, from +2 to -145 kJ/mol over those molecules in their lowest spins, show none over 4 kJ/mol, though one between two of them wouldn't show, and that functional and basis tend to bind more than ωB97M-V does."}], "lowest_complexes_found": [{"what": "the products' complex", "enthalpy_over_the_free_reactants_at_298_K_kJ_mol": {"ωB97M-V": -119.7, "PW6B95-D3(BJ)": -127.2, "PBE0-D3(BJ)": -129.7, "r²SCAN-D4": -133.9, "range": "14.2 kJ/mol, 11% of their mean size", "signs": "agree"}, "entropy_at_298_K_J_mol_K": -143.3, "parting": ["Zn–C 3.54 Å, order 0.00", "Al–H 1.74 Å, order 0.47"], "forming": ["Zn–H 1.75 Å, order 0.48", "Al–C 1.96 Å, order 1.04"], "other_bonds_between_the_two": ["Zn–Al 2.52 Å, order 0.34", "Zn–H 1.76 Å, order 0.47"], "charge_on_the_first_reactants_atoms_e": 0.07}]}], "rates": {"no_saddle": "The methods enter only by the reaction's free energy, so their agreement says nothing of the rate's error.", "°C": [100, 200, 300, 400], "log10_rate_constant_cm3_per_molecule_and_s": {"ωB97M-V": [-9.3, -9.3, -9.3, -9.2], "PW6B95-D3(BJ)": [-9.3, -9.3, -9.3, -9.2], "PBE0-D3(BJ)": [-9.3, -9.3, -9.3, -9.2], "r²SCAN-D4": [-9.3, -9.3, -9.3, -9.2], "CCSD(T)": [-9.4, -9.3, -9.3, -9.2], "range": [0.1, 0.0, 0.0, 0.0]}, "ωB97M-V_log10_chance_per_collision": [0.0, 0.0, 0.0, 0.0], "ωB97M-V_limited_at_300_°C_by": "the reactants' meeting, so this is only a ceiling, and the need to line up can make the real rate far lower"}, "run_times": ["search over shapes, conformers and spins, with the learned potential OrbMol-v2, 4 runs (4 to 15 atoms): 13 to 30 s each on 4 vCPUs (AMD EPYC, Intel Xeon).", "ωB97X-D3(BJ) relaxations and vibrations, and single points in four functionals, in PySCF (15 atoms): 303 s on 8 vCPUs (AMD EPYC).", "ωB97X-D3(BJ) relaxations and vibrations, and single points in four functionals, in PySCF, 3 runs (4 to 10 atoms): 15 to 173 s each on 4 vCPUs (AMD EPYC).", "search for a reaction's path, with the learned potential OrbMol-v2 (19 atoms): 608 s on 16 vCPUs (AMD EPYC).", "ωB97X-D3(BJ) single points along a path, in PySCF (19 atoms): 240 s on 8 vCPUs (AMD EPYC).", "ωB97X-D3(BJ) relaxation of a complex, its vibrations, and single points in four functionals, in PySCF, 2 runs (19 atoms): 794 to 1,245 s each on 8 vCPUs (AMD EPYC).", "CCSD(T) in a triple-zeta basis, and MP2 in that and a quadruple-zeta one, in PySCF (15 atoms): 1,568 s on 16 vCPUs (AMD EPYC).", "CCSD(T) in a triple-zeta basis, and MP2 in that and a quadruple-zeta one, in PySCF, 2 runs (4 to 10 atoms): 7 to 125 s each on 4 vCPUs (AMD EPYC).", "CCSD(T) in a triple-zeta basis, and MP2 in that and a quadruple-zeta one, in PySCF (9 atoms): 245 s on 8 vCPUs (AMD EPYC)."]}